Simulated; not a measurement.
{"formula": "Ba2RuOF6", "space_group": "Cc", "property": "orbital make-up of the electronic states", "method": {"name": "r²SCAN, with Löwdin's projections of the states", "program": "our DFT code", "known_error": "In our tests on 61 crystals, our DFT code and VASP agreed within 0.05 eV on a centre and 1 point on a share nine times in ten, but another choice of orbitals often changes a share by 10 to 60% of itself, and typically moves a centre by 0.1 eV, or by 0.3 for an early metal's d and 0.7 for a metal's p."}, "notes": ["Our DFT code projects the states on free atoms' orbitals, made orthogonal by Löwdin's method, and our own script averages over energy, so counts and shares are approximate.", "A shell's centre is the mean energy of the middle 80% of its filled states, over all its element's atoms, and its marks are the means around their 10% and 90% points. Its count includes its share of the bonds, so a formally empty shell has one too.", "What a shell has below the lowest energy that is counted, as in the 2s bands of N, O and F, is left out, so its count can be short.", "Energies are from the valence-band top, and states are counted down to −12 eV, or −17 for Ba 5p. A shell may have gaps between its marks, so its centre is a mean and needn't be a level. Weight in a distant band can pull a mark far out, and the centre too.", "The shares of the highest filled and the lowest empty state are means over any states that are degenerate with them. Those within 0.3 eV can differ, since a flatter band nearby can outweigh that state.", "The rest of the states lies in shells that aren't named, such as most elements' outer s, or in no orbital, as between the atoms. Most metals' empty p shells aren't projected on, so their neighbours' counts and shares take in part of that weight.", "The empty d shell of Ba is projected on for the shares, and not for the counts.", "The d shell of Ba is wide enough to take in part of the neighbours' states, so its weight in the filled states can be too high.", "These states are calculated without spin–orbit coupling, which would split Ba 5p."], "caution": "The crystal's structure or ground state is in some doubt; see the notes after the results.", "values": {"filled_shells": {"Ba 5p": {"electrons_per_atom": 5.9, "centre_eV": -11.26, "lower_mark_eV": -11.5, "upper_mark_eV": -10.1}, "Ru 4d": {"electrons_per_atom": 5.9, "centre_eV": -3.41, "lower_mark_eV": -7.2, "upper_mark_eV": -0.4}, "O 2p": {"electrons_per_atom": 4.7, "centre_eV": -5.17, "lower_mark_eV": -8.0, "upper_mark_eV": -2.9}, "F 2p": {"electrons_per_atom": 5.7, "centre_eV": -4.23, "lower_mark_eV": -6.2, "upper_mark_eV": -2.9}}, "shares_within_0.3_eV_of_the_valence_band_top_percent": {"Ru 4d": 65, "O 2p": 24, "F 2p": 7, "Ba 5d": 1, "the rest": 2}, "shares_within_0.3_eV_of_the_conduction_band_bottom_percent": {"Ru 4d": 62, "O 2p": 30, "F 2p": 5, "Ba 5d": 1, "the rest": 2}, "shares_of_the_highest_filled_state_percent": {"Ru 4d": 64, "O 2p": 27, "F 2p": 6, "the rest": 3}, "shares_of_the_lowest_empty_state_percent": {"Ru 4d": 63, "O 2p": 28, "F 2p": 6, "Ba 5d": 1, "the rest": 2}}, "structure": {"cell": {"a": 11.495, "b": 9.312, "c": 7.135, "beta": 125.66}, "sites": [["Ba", "4a", 0, 0.1204, 0], ["Ba", "4a", 0.2012, 0.3312, 0.6565], ["Ru", "4a", 0.3725, 0.0027, 0.5367], ["O", "4a", 0.3669, 0.0388, 0.7821], ["F", "4a", -0.0027, 0.1537, 0.3674], ["F", "4a", 0.0634, 0.4072, 0.1817], ["F", "4a", 0.1783, 0.09, 0.8711], ["F", "4a", 0.2769, 0.1924, 0.3923], ["F", "4a", 0.3175, 0.4612, 0.0513], ["F", "4a", 0.4708, 0.1799, 0.1883]], "relaxed_in": "r²SCAN", "starting_structure": "a guess, made by putting other elements into another crystal's structure, and relaxing or resizing it with learned potentials"}, "ground_state": {"method": "r²SCAN", "program": "our DFT code", "energy_above_hull_meV_per_atom": 6, "magnetic_order": "none"}, "notes_on_the_results": {"notes": ["The highest energy at which Ba 5p holds most of the states is −10.94 eV, and the next band begins 1.70 eV above that.", "The remaining notes are on the crystal's structure and ground state.", "In r²SCAN, a gap as narrow as this crystal's is often half the real one, or less."]}, "run_times": {"this_property": ["Our DFT code, r²SCAN single point with density of states, 2 runs (20 atoms, 5×5×5 k-mesh, 810-point k-mesh for the density of states): 1.7 to 2.2 min each on 16 vCPUs (AMD EPYC).", "Of these, the runs added for the analysis of the shells (methods run: r²SCAN) used 27 vCPU-minutes.", "Of these, the runs added for the analysis of the band edges (methods run: r²SCAN) used 35 vCPU-minutes.", "A calculation may also rest on runs that weren't added for it."]}}